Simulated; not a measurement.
{"formula": "Co2NiPd6", "space_group": "Fmmm", "property": "Bader charges", "method": {"name": "r²SCAN, with Bader's analysis of the density", "program": "our DFT code", "known_error": "In our tests on over 100 crystals, our DFT code's and VASP's mean charges of an element differed by 0.01 e in the median, and by about 0.3 e at most, in perchlorates, where our DFT code's match a calculation with all the electrons."}, "notes": ["A Bader charge is not an oxidation state: in a salt it's usually smaller, and in an alloy it also counts how the atoms share the space.", "Our own script averages the atoms' charges, and gives any maximum of the density on a bond between two like atoms of a non-metal or metalloid to those atoms.", "Electrons between the atoms, as in an electride, count as an atom's unless the density has a maximum there.", "The remaining notes are on the crystal's structure and ground state.", "r²SCAN can give a metal moments that are too large, or that the real one lacks, and can choose the wrong order."], "structure": {"cell": {"a": 3.833, "b": 11.21, "c": 11.528}, "sites": [["Co", "8i", 0, 0, 0.3338], ["Ni", "4a", 0, 0, 0], ["Pd", "8h", 0, 0.3423, 0], ["Pd", "16m", 0, 0.1575, 0.1669]], "relaxed_in": "r²SCAN", "starting_structure": "a guess, made by putting other elements into another crystal's structure, and relaxing or resizing it with learned potentials"}, "values": {"mean_charges_e": {"Co": 0.52, "Ni": 0.27, "Pd": -0.22}, "mean_basin_volumes_Å3": {"Co": 10.6, "Ni": 10.8, "Pd": 15.3}}, "ground_state": {"method": "r²SCAN", "program": "our DFT code", "energy_above_hull_meV_per_atom": 0, "magnetic_order": "ferromagnetic"}, "run_times": {"this_property": ["Our DFT code, r²SCAN single point with Bader charges (9 atoms, 1,296 k-points, spin-polarised): 99 s on 16 vCPUs (AMD EPYC)."]}}